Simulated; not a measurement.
{"formula": "FrLi2As", "space_group": "Pmmn", "property": "Bader charges", "method": {"name": "r²SCAN+rVV10, with Bader's analysis of the density", "program": "our DFT code", "known_error": "In our tests on over 100 crystals, our DFT code's and VASP's mean charges of an element differed by 0.01 e in the median, and by about 0.3 e at most, in perchlorates, where our DFT code's match a calculation with all the electrons."}, "notes": ["A Bader charge is not an oxidation state: in a salt it's usually smaller, and in an alloy it also counts how the atoms share the space.", "Our own script averages the atoms' charges, and gives any maximum of the density on a bond between two like atoms of a non-metal or metalloid to those atoms.", "The values leave out spin–orbit coupling.", "The remaining notes are on the crystal's structure and ground state.", "Nearly all the compounds of Fr from which the hull is built are copies of like elements' compounds, so a missing competing phase is likelier than usual."], "caution": "The crystal's structure or ground state is in some doubt; see the notes after the results.", "values": {"mean_charges_e": {"Fr": 0.65, "Li": 0.85, "As": -2.35}, "mean_basin_volumes_Å3": {"Fr": 46.1, "Li": 4.1, "As": 54.3}}, "structure": {"origin_choice": 2, "cell": {"a": 4.482, "b": 7.058, "c": 6.861}, "sites": [["Fr", "2a", 0.25, 0.25, 0.0918], ["Li", "4e", 0.25, 0.0653, 0.5752], ["As", "2b", 0.25, 0.75, 0.3776]], "relaxed_in": "r²SCAN+rVV10", "starting_structure": "a guess, made by putting other elements into another crystal's structure, with its cell estimated from like compounds, by learned potentials and a fit to DFT's volumes"}, "ground_state": {"method": "r²SCAN+rVV10", "program": "our DFT code", "energy_above_hull_meV_per_atom": 0, "magnetic_order": "none"}, "notes_on_the_results": {"notes": ["The remaining notes are on the crystal's structure and ground state.", "At its size, the gap in r²SCAN+rVV10 is typically 20 to 40% too narrow, by our tests, and can be under half the real one."]}, "run_times": {"this_property": ["Our DFT code, r²SCAN+rVV10 single point with Bader charges (8 atoms, 200 k-points): 33 s on 4 vCPUs (Intel Xeon)."]}}